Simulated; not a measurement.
{"reaction": "TiH(N(CH3)2)2Cl + SiH4 → TiH2(N(CH3)2)2 + SiH3Cl", "what": "Exchange of ligands in the gas: Cl on Ti changes places with H on the Si of SiH4.", "about": "One reaction of two uncharged molecules in the gas. The first is a precursor for atomic layer or chemical vapour deposition, a fragment of one or the product of its earlier exchanges, and the other a co-reactant, etchant, by-product or radical that it may meet. Such reactions run where doses overlap, and are only analogues of those on a surface. The reaction was listed by rule, so the same pair may react faster in another way, and its molecules may never have been made. Each is taken as a monomer, though some, such as BH3 and many of Al's, dimerise. Formulas show which atoms are joined, and no multiple bonds.", "method": {"program": "PySCF 2.15.1, in Gaussian basis sets with density fitting. Elements beyond Kr have scalar-relativistic core potentials, and lighter ones no relativity.", "search": "The learned potential OrbMol-v2 searched each molecule's shapes, conformers and spins. It sought the path from random guesses with the bonds half made, and by drawing the free molecules together, and followed each saddle down on both sides. Isomers of one complex are taken to interconvert freely.", "structures": "The lowest few forms of each molecule and the lowest path's saddles were relaxed in ωB97X-D3(BJ), in def2-TZVP with def2-SVP on C and H. So were that path's intermediates, and the reactants' complex and the deepest one where the potential binds them by over 34 kJ/mol, in one whole spin. That functional also gave the harmonic vibrations (by finite differences), the dipoles, the Mayer bond orders and the Hirshfeld charges, whose free atoms are spherical, spin-restricted Hartree–Fock ones.", "energies": "Single points on those structures in def2-TZVPD, with no counterpoise correction. ωB97M-V is the main method, and each molecule has the spin that is lowest in it. Open shells are unrestricted, and so is a singlet saddle, pair's complex or molecule with a partly filled d shell, where ωB97X-D3(BJ) finds that lower. Those states were tested for stability only in that functional, from which the others start. The d⁰ molecules of Cr, Ru and Os were tested too, unless a doubt says otherwise, but are taken as open shells only where all four functionals prefer that by 8 kJ/mol or more, since exact exchange favours it. Other singlet molecules are restricted and untested. r²SCAN has no exact exchange, and usually puts barriers too low. Spin–orbit coupling is left out, but for the levels of free O, OH and halogen atoms, which are from separate first-order PBE0 runs in our DFT code.", "CCSD(T)": "On restricted Hartree–Fock orbitals with a frozen core, in def2-TZVPP, plus MP2's change on going to def2-QZVPP. It isn't extrapolated to a complete basis. Transition metals' outer s and p shells, and the d shells of Ga to Br and In to I, are correlated in these valence bases with no counterpoise correction, which overbinds their saddles and complexes (by up to 26 kJ/mol, or 39%, in a few tests in MP2).", "thermal_terms": "Ideal gases at 1 bar, of rigid rotors with unscaled harmonic vibrations, each in one conformer. The entropy of modes under about 100 cm⁻¹ is damped by Grimme's formula. All the methods share these terms.", "rates": "Transition-state theory from the free reactants over each saddle, with Eckart's tunnelling. That is in series with their meeting, as hard spheres 5 Å across, and with the products' parting, by detailed balance with such a meeting (or for a single product, with its falling apart at kT/h). They're forward rates, in the limit of high pressure, with any complex in a steady state. An error of 10 kJ/mol changes one eightfold at 300 °C. The shared entropies' error can be tenfold too, and isn't in the spread."}, "known_errors": ["Against measurements on small molecules, ωB97M-V missed three of our five marks. Its reaction enthalpies are off by 7 kJ/mol on average (8%) in 27 cases with no transition metal, which passed, and by 20 (24%) in 14 with one, which missed. Its 16 rates of abstraction are off threefold on average, which passed. Its 12 other rates are off twentyfold, and their changes between like cases by 106%, which missed. The worst are its only two of transition metals: Ti(NMe2)4 with NH3 is ten million times too slow, for no known reason, and Fe(CO)4 with H2, which changes spin, 20,000 times too fast. Its 20 activation energies are off by 7 kJ/mol (42%), which missed. In that order CCSD(T), which lacks that Ti case, is off by 6%, 16%, elevenfold, eightfold and 21%. Four more cases have no calculated rate. Nearly all the rates are of silanes and germanes, and none is of Mo, W, Ru, Rh or Ir, nor of an exchange between centres, a silylation, an addition to an oxo or a transfer of O.", "In 47 random cases with a rate, most of them small, a separate search from other random starts gave one over ten times higher in 1 (2%), by 300,000 times, and over ten times lower in 2.", "DFT refines only the potential's lowest saddle for a stage, unless that fails. "], "molecules": {"TiH(N(CH3)2)2Cl": {"spin": "singlet", "reacting_bonds": ["Ti–Cl 2.24 Å, order 1.00"], "dipole_D": 3.95, "symmetry_number": 1}, "SiH4": {"spin": "singlet", "reacting_bonds": ["Si–H 1.48 Å, order 0.96"], "charges_e": ["Si +0.29"], "dipole_D": 0.0, "symmetry_number": 12}, "TiH2(N(CH3)2)2": {"spin": "singlet", "reacting_bonds": ["Ti–H 1.72 Å, order 0.94"], "dipole_D": 2.66, "symmetry_number": 2}, "SiH3Cl": {"spin": "singlet", "reacting_bonds": ["Si–Cl 2.05 Å, order 1.13"], "charges_e": ["Si +0.34"], "dipole_D": 1.34, "symmetry_number": 3}}, "reaction_enthalpy_at_298_K_kJ_mol": {"ωB97M-V": 125.3, "PW6B95-D3(BJ)": 133.4, "PBE0-D3(BJ)": 132.6, "r²SCAN-D4": 141.8, "CCSD(T)": 137.8, "range": "16.5 kJ/mol, 12% of their mean size", "signs": "agree"}, "of_which_zero_point_kJ_mol": -3.4, "reaction_entropy_at_298_K_J_mol_K": 18.1, "ωB97M-V_reaction_free_energy_at_1_bar_kJ_mol": {"100 °C": 118.4, "200 °C": 116.5, "300 °C": 114.4, "400 °C": 112.4}, "paths": [{"whole_spin": "singlet", "tries": 192, "path": "The lowest found. A lower one may exist.", "stages": [{"imaginary_mode_cm-1": "51i", "enthalpy_over_the_free_reactants_at_298_K_kJ_mol": {"ωB97M-V": 118.1, "PW6B95-D3(BJ)": 109.4, "PBE0-D3(BJ)": 105.5, "r²SCAN-D4": 110.9, "range": "12.6 kJ/mol, 11% of their mean size", "signs": "agree"}, "of_which_zero_point_kJ_mol": 7.0, "entropy_at_298_K_J_mol_K": -158.2, "parting": ["Ti–Cl 2.52 Å, order 0.48", "Si–H 1.71 Å, order 0.45"], "forming": ["Ti–H 1.80 Å, order 0.48", "Si–Cl 2.23 Å, order 0.75"], "other_bonds_between_the_two": ["Ti–Si 3.04 Å, order 0.22"], "charge_on_the_first_reactants_atoms_e": 0.12, "structure_Å": "Ti 0.00 0.00 0.00; C -1.92 -2.05 -1.17; H -2.02 -2.21 -2.26; H -2.10 -3.03 -0.68; H -2.71 -1.35 -0.86; N -0.62 -1.53 -0.84; C 0.50 -2.38 -1.23; H 0.53 -2.54 -2.32; H 1.46 -1.91 -0.94; H 0.45 -3.36 -0.72; C -2.51 0.51 1.39; H -2.52 0.98 2.39; H -3.49 0.68 0.91; H -2.38 -0.58 1.54; N -1.42 1.03 0.58; C -1.43 2.46 0.38; H -0.55 2.77 -0.21; H -2.33 2.78 -0.18; H -1.41 3.00 1.34; Cl 1.95 1.12 1.13; H 0.79 0.69 -1.35; Si 1.17 -0.14 2.80; H 0.53 -0.94 1.44; H 1.89 -1.42 3.03; H -0.23 -0.10 3.31; H 1.84 0.80 3.76"}, {"no_saddle_in_DFT": "The potential has one between an intermediate with both the old and the new bonds and the products' complex. DFT converged no saddle from it.", "electronic_energy_of_the_potentials_saddle_over_the_free_reactants_kJ_mol": {"ωB97M-V": 103.8, "PW6B95-D3(BJ)": 98.1, "PBE0-D3(BJ)": 96.4, "r²SCAN-D4": 105.1, "range": "8.7 kJ/mol, 9% of their mean size", "signs": "agree"}}], "lowest_complexes_found": [{"what": "the reactants' complex", "enthalpy_over_the_free_reactants_at_298_K_kJ_mol": {"ωB97M-V": -5.0, "PW6B95-D3(BJ)": -8.2, "PBE0-D3(BJ)": -6.9, "r²SCAN-D4": -4.6, "range": "3.6 kJ/mol, of values near zero", "signs": "agree"}, "entropy_at_298_K_J_mol_K": -115.4, "parting": ["Ti–Cl 2.25 Å, order 0.97", "Si–H 1.49 Å, order 0.92"], "forming": ["Ti–H 2.90 Å, order 0.04", "Si–Cl 3.51 Å, order 0.03"], "charge_on_the_first_reactants_atoms_e": 0.02}, {"what": "the products' complex", "enthalpy_over_the_free_reactants_at_298_K_kJ_mol": {"ωB97M-V": 87.8, "PW6B95-D3(BJ)": 78.0, "PBE0-D3(BJ)": 69.0, "r²SCAN-D4": 79.5, "range": "18.8 kJ/mol, 24% of their mean size", "signs": "agree"}, "entropy_at_298_K_J_mol_K": -152.0, "parting": ["Ti–Cl 4.38 Å, order 0.04", "Si–H 1.73 Å, order 0.42"], "forming": ["Ti–H 1.78 Å, order 0.50", "Si–Cl 2.13 Å, order 1.03"], "other_bonds_between_the_two": ["Ti–Si 2.73 Å, order 0.44", "Ti–H 1.86 Å, order 0.32"], "charge_on_the_first_reactants_atoms_e": 0.0}]}], "rates": {"°C": [100, 200, 300, 400], "log10_rate_constant_cm3_per_molecule_and_s": {"ωB97M-V": [-31.3, -27.6, -25.2, -23.5], "PW6B95-D3(BJ)": [-30.0, -26.7, -24.5, -22.9], "PBE0-D3(BJ)": [-29.5, -26.2, -24.1, -22.6], "r²SCAN-D4": [-30.3, -26.8, -24.6, -23.0], "range": [1.8, 1.4, 1.1, 0.9]}, "ωB97M-V_log10_chance_per_collision": [-21.9, -18.3, -16.0, -14.3], "ωB97M-V_limited_at_300_°C_by": "a saddle", "ωB97M-V_tunnelling_factor_at_the_highest_saddle": [1.0, 1.0, 1.0, 1.0]}, "doubts": ["Some of these results are doubtful; see the notes after them."], "notes_on_the_results": {"doubts": ["DFT didn't confirm the potential's lowest saddle for a stage of the singlet path, so the one given is from its next, which was up to 39 kJ/mol higher.", "A stage of the singlet path has no saddle in DFT, and its rate takes that stage to be no bottleneck."]}, "run_times": ["search over shapes, conformers and spins, with the learned potential OrbMol-v2, 4 runs (5 to 21 atoms): 12 to 96 s each on 4 vCPUs (AMD EPYC, Intel Xeon).", "ωB97X-D3(BJ) relaxations and vibrations, and single points in four functionals, in PySCF, 2 runs (21 atoms): 1,569 to 1,658 s each on 8 vCPUs (AMD EPYC, Intel Xeon).", "ωB97X-D3(BJ) relaxations and vibrations, and single points in four functionals, in PySCF, 2 runs (5 atoms): 24 to 37 s each on 4 vCPUs (AMD EPYC).", "search for a reaction's path, with the learned potential OrbMol-v2, 2 runs (26 atoms): 1,464 to 1,527 s each on 16 vCPUs (AMD EPYC).", "ωB97X-D3(BJ) saddle search and vibrations, and single points in four functionals, in PySCF, 2 runs (26 atoms): 15,307 to 23,825 s each on 16 vCPUs (AMD EPYC, Intel Xeon).", "ωB97X-D3(BJ) relaxation of a complex, its vibrations, and single points in four functionals, in PySCF, 2 runs (26 atoms): 1,623 to 5,641 s each on 16 vCPUs (AMD EPYC, Intel Xeon).", "CCSD(T) in a triple-zeta basis, and MP2 in that and a quadruple-zeta one, in PySCF, 2 runs (21 atoms): 3,957 to 6,484 s each on 32 vCPUs (AMD EPYC, Intel Xeon).", "CCSD(T) in a triple-zeta basis, and MP2 in that and a quadruple-zeta one, in PySCF, 2 runs (5 atoms): 24 to 38 s each on 4 vCPUs (AMD EPYC)."]}